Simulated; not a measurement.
{"reaction": "AlH(C2H5)2 + H2 → AlH2(C2H5) + C2H6", "what": "Hydrogenolysis in the gas: one H of H2 takes the place of C2H5 on Al, and that leaves with the other.", "about": "One reaction of two uncharged molecules in the gas. The first is a precursor for atomic layer or chemical vapour deposition, a fragment of one or the product of its earlier exchanges, and the other a co-reactant, etchant, by-product or radical that it may meet. Such reactions run where doses overlap, and are only analogues of those on a surface. The reaction was listed by rule, so the same pair may react faster in another way, and its molecules may never have been made. Each is taken as a monomer, though some, such as BH3 and many of Al's, dimerise. Formulas show which atoms are joined, and no multiple bonds.", "method": {"program": "PySCF 2.15.1, in Gaussian basis sets with density fitting. Elements beyond Kr have scalar-relativistic core potentials, and lighter ones no relativity.", "search": "The learned potential OrbMol-v2 searched each molecule's shapes, conformers and spins. It sought the path from random guesses with the bonds half made, and by drawing the free molecules together, and followed each saddle down on both sides. Isomers of one complex are taken to interconvert freely.", "structures": "The lowest few forms of each molecule and the lowest path's saddles were relaxed in ωB97X-D3(BJ), in def2-TZVP with def2-SVP on C and H. So were that path's intermediates, and the reactants' complex and the deepest one where the potential binds them by over 34 kJ/mol, in one whole spin. That functional also gave the harmonic vibrations (by finite differences), the dipoles, the Mayer bond orders and the Hirshfeld charges, whose free atoms are spherical, spin-restricted Hartree–Fock ones.", "energies": "Single points on those structures in def2-TZVPD, with no counterpoise correction. ωB97M-V is the main method, and each molecule has the spin that is lowest in it. Open shells are unrestricted, and so is a singlet saddle, pair's complex or molecule with a partly filled d shell, where ωB97X-D3(BJ) finds that lower. Those states were tested for stability only in that functional, from which the others start. The d⁰ molecules of Cr, Ru and Os were tested too, unless a doubt says otherwise, but are taken as open shells only where all four functionals prefer that by 8 kJ/mol or more, since exact exchange favours it. Other singlet molecules are restricted and untested. r²SCAN has no exact exchange, and usually puts barriers too low. Spin–orbit coupling is left out, but for the levels of free O, OH and halogen atoms, which are from separate first-order PBE0 runs in our DFT code.", "CCSD(T)": "On restricted Hartree–Fock orbitals with a frozen core, in def2-TZVPP, plus MP2's change on going to def2-QZVPP. It isn't extrapolated to a complete basis. Transition metals' outer s and p shells, and the d shells of Ga to Br and In to I, are correlated in these valence bases with no counterpoise correction, which overbinds their saddles and complexes (by up to 26 kJ/mol, or 39%, in a few tests in MP2).", "thermal_terms": "Ideal gases at 1 bar, of rigid rotors with unscaled harmonic vibrations, each in one conformer. The entropy of modes under about 100 cm⁻¹ is damped by Grimme's formula. All the methods share these terms.", "rates": "Transition-state theory from the free reactants over each saddle, with Eckart's tunnelling. That is in series with their meeting, as hard spheres 5 Å across, and with the products' parting, by detailed balance with such a meeting (or for a single product, with its falling apart at kT/h). They're forward rates, in the limit of high pressure, with any complex in a steady state. An error of 10 kJ/mol changes one eightfold at 300 °C. The shared entropies' error can be tenfold too, and isn't in the spread."}, "known_errors": ["Against measurements on small molecules, ωB97M-V missed three of our five marks. Its reaction enthalpies are off by 7 kJ/mol on average (8%) in 27 cases with no transition metal, which passed, and by 20 (24%) in 14 with one, which missed. Its 16 rates of abstraction are off threefold on average, which passed. Its 12 other rates are off twentyfold, and their changes between like cases by 106%, which missed. The worst are its only two of transition metals: Ti(NMe2)4 with NH3 is ten million times too slow, for no known reason, and Fe(CO)4 with H2, which changes spin, 20,000 times too fast. Its 20 activation energies are off by 7 kJ/mol (42%), which missed. In that order CCSD(T), which lacks that Ti case, is off by 6%, 16%, elevenfold, eightfold and 21%. Four more cases have no calculated rate. Nearly all the rates are of silanes and germanes, and none is of Mo, W, Ru, Rh or Ir, nor of an exchange between centres, a silylation, an addition to an oxo or a transfer of O.", "In 47 random cases with a rate, most of them small, a separate search from other random starts gave one over ten times higher in 1 (2%), by 300,000 times, and over ten times lower in 2.", "DFT refines only the potential's lowest saddle for a stage, unless that fails. "], "molecules": {"AlH(C2H5)2": {"spin": "singlet", "reacting_bonds": ["Al–C 1.96 Å, order 1.03"], "charges_e": ["Al +0.54"], "dipole_D": 0.71, "symmetry_number": 1}, "H2": {"spin": "singlet", "reacting_bonds": ["H–H 0.76 Å, order 1.00"], "dipole_D": 0.0, "symmetry_number": 2}, "AlH2(C2H5)": {"spin": "singlet", "reacting_bonds": ["Al–H 1.59 Å, order 0.95"], "charges_e": ["Al +0.51"], "dipole_D": 0.8, "symmetry_number": 1}, "C2H6": {"spin": "singlet", "reacting_bonds": ["H–C 1.10 Å, order 0.98"], "dipole_D": 0.0, "symmetry_number": 6}}, "reaction_enthalpy_at_298_K_kJ_mol": {"ωB97M-V": -21.7, "PW6B95-D3(BJ)": -23.5, "PBE0-D3(BJ)": -22.3, "r²SCAN-D4": -18.7, "CCSD(T)": -22.1, "range": "4.8 kJ/mol, 22% of their mean size", "signs": "agree"}, "of_which_zero_point_kJ_mol": 17.1, "reaction_entropy_at_298_K_J_mol_K": 26.5, "ωB97M-V_reaction_free_energy_at_1_bar_kJ_mol": {"100 °C": -32.1, "200 °C": -35.0, "300 °C": -37.5, "400 °C": -39.9}, "paths": [{"whole_spin": "singlet", "tries": 160, "path": "The lowest found. A lower one may exist.", "stages": [{"saddle_between": "the reactants' complex and the products' complex, by descents on the potential, whose saddle is like this one", "imaginary_mode_cm-1": "1378i", "enthalpy_over_the_free_reactants_at_298_K_kJ_mol": {"ωB97M-V": 103.0, "PW6B95-D3(BJ)": 96.9, "PBE0-D3(BJ)": 84.3, "r²SCAN-D4": 81.0, "CCSD(T)": 106.6, "range": "25.6 kJ/mol, 27% of their mean size", "signs": "agree"}, "of_which_zero_point_kJ_mol": 15.3, "entropy_at_298_K_J_mol_K": -125.8, "parting": ["Al–C 2.13 Å, order 0.65", "H–H 1.04 Å, order 0.41"], "forming": ["Al–H 1.76 Å, order 0.47", "H–C 1.50 Å, order 0.27"], "other_bonds_between_the_two": ["Al–H 1.65 Å, order 0.31"], "charge_on_the_first_reactants_atoms_e": 0.02, "structure_Å": "Al 0.00 0.00 0.00; C 0.30 1.96 -0.77; H 0.22 2.84 -0.11; H -0.70 1.89 -1.25; C 1.38 2.14 -1.85; H 1.25 3.07 -2.42; H 1.37 1.31 -2.56; H 2.39 2.17 -1.40; C 0.39 -1.30 -1.40; H 1.42 -1.16 -1.77; H 0.37 -2.32 -0.98; C -0.61 -1.20 -2.57; H -0.41 -1.94 -3.36; H -1.65 -1.37 -2.23; H -0.59 -0.21 -3.04; H -1.19 0.00 1.04; H 1.46 0.46 0.88; H 1.08 1.22 0.27"}]}], "rates": {"°C": [100, 200, 300, 400], "log10_rate_constant_cm3_per_molecule_and_s": {"ωB97M-V": [-26.7, -23.8, -21.8, -20.4], "PW6B95-D3(BJ)": [-25.9, -23.1, -21.3, -19.9], "PBE0-D3(BJ)": [-24.1, -21.7, -20.1, -18.9], "r²SCAN-D4": [-23.7, -21.4, -19.8, -18.7], "CCSD(T)": [-27.2, -24.2, -22.1, -20.7], "range": [3.5, 2.8, 2.3, 2.0]}, "ωB97M-V_log10_chance_per_collision": [-17.9, -15.0, -13.1, -11.7], "ωB97M-V_limited_at_300_°C_by": "a saddle", "ωB97M-V_tunnelling_factor_at_the_highest_saddle": [4.5, 2.3, 1.7, 1.5]}, "run_times": ["search over shapes, conformers and spins, with the learned potential OrbMol-v2, 4 runs (2 to 16 atoms): 12 to 45 s each on 4 vCPUs (AMD EPYC, Intel Xeon).", "ωB97X-D3(BJ) relaxations and vibrations, and single points in four functionals, in PySCF, 4 runs (2 to 16 atoms): 8 to 481 s each on 4 vCPUs (AMD EPYC, Intel Xeon).", "search for a reaction's path, with the learned potential OrbMol-v2, 2 runs (18 atoms): 306 to 427 s each on 16 vCPUs (AMD EPYC, Intel Xeon).", "ωB97X-D3(BJ) saddle search and vibrations, and single points in four functionals, in PySCF (18 atoms): 460 s on 8 vCPUs (AMD EPYC).", "CCSD(T) in a triple-zeta basis, and MP2 in that and a quadruple-zeta one, in PySCF, 2 runs (16 to 18 atoms): 647 to 1,329 s each on 16 vCPUs (AMD EPYC).", "CCSD(T) in a triple-zeta basis, and MP2 in that and a quadruple-zeta one, in PySCF, 3 runs (2 to 10 atoms): 4 to 125 s each on 4 vCPUs (AMD EPYC, Intel Xeon)."]}